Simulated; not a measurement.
{"subject": "Diffusion of O as an interstitial along the coincidence interface of C54 TiSi2(001) with Si-terminated 3C-SiC(111)", "series": ["Interstitials diffusing along the coincidence interface of C54 TiSi2(001) with Si-terminated 3C-SiC(111), in which the moving element changes", "Diffusion of O as an interstitial along interfaces of TiSi2 (C54), in which the liner or cap changes"], "method": "Plane-wave PAW r²SCAN, at a cutoff of 540 eV, with no spin–orbit coupling, zero-point energy, tunnelling or entropy. The periodic cell has 119 sites and one defect, 8.2 Å from its images. Its size is fixed, as are the atoms at its second interface, 14.9 Å away through the TiSi2 and 10.3 Å on the other side. The perfect crystal's cell has 96 sites, and meshes that are about as dense. A learned potential proposed the defect's forms and the hops between them, some of several atoms at once, from 4.5 Å into the TiSi2, where heights are negative, to 1.0 Å beyond the interface. The guest wasn't tried on the sites of the SiC or inside that, where it may lie lower. An optimiser of ours then relaxed on r²SCAN's forces the forms that might be lowest, and the forms and saddles of the lowest routes, aiming at 0.03 eV/Å, on 6 k-points and with a Gaussian smearing of 0.25 eV. Those runs had no spin. Hops in which atoms pass from site to site in a ring round the cell, or that take an antisite about half its width from the rest of the defect, were left out. Each relaxed hop was traced from end to end, in steps that move no atom by more than about 1 Å, so a short one may have no points but its ends and its top. No frequencies were calculated. Each energy is a single point on 39 k-points, with a search for lower electronic states, extrapolated from a smearing of 0.15 eV. There the program solves a few k-points and interpolates to the rest, and the search's trials take a coarser mesh. The other methods are such single points on r²SCAN's deciding structures, on 39 k-points, scaled to their own volume of TiSi2: PBEsol (510 eV, lengths × 0.996) and RPBE (510 eV, lengths × 1.0114). Lengths, charges and moments are r²SCAN's. A route is a chain of hops that carries O on without end, at least partly along the named direction, and its migration barrier is its highest point over that defect's lowest form. Each migration barrier counts from the lowest state in its own cell, so where the interface binds the mover it can have a higher one than the crystal and still carry more.", "known_errors": "In random cases without a gap, a second search, twice as hard and on another potential, changed the easiest direction's value by 0.03 eV on average (2% of the mean value), and by over 0.1 eV in 4 of 32, and the other direction's by 0.02 eV on average (1% of the mean value), and by over 0.1 eV in 3 of 32. In tests, mostly of metals' grain boundaries, a new search in a cell of about twice the area changed the easiest direction's value by 0.15 eV on average (8% of the mean value), and by over 0.1 eV in 7 of 12, and the other direction's by 0.13 eV on average (6% of the mean value), and by over 0.1 eV in 3 of 11. One ordered boundary or interface at 0 K isn't a real one, which is more disordered and has many routes.", "lab_check": "This sort missed its lab check, of activation energies along wires' interfaces. Differences between liners or caps were off by 0.39 eV, or 128% of their measured size. Real liners and caps are often amorphous, and ours are crystals.", "clean_interface": {"method": "r²SCAN", "surface_cells_of_wire_and_partner": [3, 7], "angle_between_their_shortest_lattice_vectors_deg": 10.7, "wire_strain_percent": 0, "partner_principal_strains_percent": [1.6, 1.0], "wire_thickness_A": 14.9, "partner_thickness_A": 10.3, "wire_atoms_in_a_full_layer": 9, "wire_atoms_added_at_the_interface": 0, "wires_outer_layers": [{"atoms": 9, "spacing_from_the_partners_first_layer_A": 2.26}], "pairs_across_the_interface": {"Si-C": {"shortest_A": 3.11}, "Si-Si": {"shortest_A": 2.36, "within_2.66_A": {"pairs_per_nm2": 10.2, "mean_A": 2.51}}, "Ti-C": {"shortest_A": 2.49, "within_2.83_A": {"pairs_per_nm2": 3.4, "mean_A": 2.57}}, "Ti-Si": {"shortest_A": 2.61, "within_3.25_A": {"pairs_per_nm2": 15.3, "mean_A": 2.81}}}, "work_of_separation_J_m2": 2.83, "parted_face": "The faces keep the interface's own arrangement or number of atoms, so they aren't both perfect.", "work_of_adhesion_against_a_perfect_face_J_m2": 2.8, "work_of_parting_one_layer_within_the_wire_J_m2": 2.85, "found_by": "learned potentials' searches over translations and the number of the wire's formula units, with the lowest forms relaxed in r²SCAN. The orientation and termination were chosen, and the interface was kept sharp.", "antisites": "The clean interface already has Ti on a site of the crystal's Si (0.8 Å from the plane) and Si on a site of the crystal's Ti (1.4 Å from the plane). Sites here are named by their atoms in the clean cell. So a guest or vacancy in such an atom's place is really on the other sublattice, and its binding includes that antisite's removal, while the other element in its place restores the crystal's order."}, "in_the_perfect_crystal": [{"defect": "O as an interstitial", "searched": {"PET-MAD": {"starts": 45, "forms": 6, "paths": 210}, "r²SCAN": {"forms": 4, "paths": 4, "further_tops_looked_at": 14}}, "forms": [{"form": "A", "O": {"neighbours_A": {"Si": [1.75, 1.76], "Ti": [1.94]}, "next_atom_beyond_those_A": 2.35, "Voronoi_volume_A3": 9.5, "Bader_charge_e": -1.71}, "over_the_lowest_form_eV": {"r²SCAN": 0.0}}, {"form": "B", "O": {"neighbours_A": {"Si": [1.68, 1.68]}, "next_atom_beyond_those_A": 2.24, "Voronoi_volume_A3": 9.8, "Bader_charge_e": -1.77}, "over_the_lowest_form_eV": {"r²SCAN": 0.04}}, {"form": "C", "O": {"neighbours_A": {"Si": [1.77, 1.79], "Ti": [1.97, 2.0]}, "next_atom_beyond_those_A": 2.73, "Voronoi_volume_A3": 9.6, "Bader_charge_e": -1.69}, "over_the_lowest_form_eV": {"r²SCAN": 0.13}}, {"form": "D", "O": {"neighbours_A": {"Si": [1.65], "Ti": [1.86]}, "next_atom_beyond_those_A": 2.32, "Voronoi_volume_A3": 9.9, "Bader_charge_e": -1.52}, "over_the_lowest_form_eV": {"r²SCAN": 0.37}}], "main_hops": [{"hop": 1, "between_forms": ["C", "C"], "atoms_that_move_A": [["O", 1.17]], "O_at_the_top": {"neighbours_A": {"Si": [1.77, 1.79], "Ti": [1.97, 2.0]}, "next_atom_beyond_those_A": 2.73, "Voronoi_volume_A3": 9.6, "Bader_charge_e": -1.69}, "top": "Its higher end, as no barrier was found between the two.", "top_over_its_two_ends_eV": {"r²SCAN": [0.0, 0.0]}, "top_over_the_lowest_form_eV": {"r²SCAN": 0.13}}, {"hop": 2, "between_forms": ["C", "D"], "atoms_that_move_A": [["O", 0.96]], "O_at_the_top": {"neighbours_A": {"Si": [1.66], "Ti": [1.87, 2.08]}, "next_atom_beyond_those_A": 2.36, "Voronoi_volume_A3": 10.0, "Bader_charge_e": -1.52}, "top_over_its_two_ends_eV": {"r²SCAN": [0.33, 0.09]}, "top_over_the_lowest_form_eV": {"r²SCAN": 0.46}}], "lowest_route_in_any_direction": {"hops_in_a_repeat": 6, "repeat_A": 4.78, "highest_hop": 2, "migration_barrier_eV": {"r²SCAN": 0.46, "PBEsol": 0.36, "RPBE": 0.35}}}], "at_the_interface": [{"defect": "O as an interstitial", "searched": {"PET-MAD": {"starts": 224, "forms": 85, "paths": 863}, "r²SCAN": {"forms": 8, "paths": 5, "further_tops_looked_at": 36}}, "forms": [{"form": "A", "O": {"height_A": -0.3, "neighbours_A": {"Si": [1.66, 1.74]}, "next_atom_beyond_those_A": 2.09, "Voronoi_volume_A3": 11.0, "Bader_charge_e": -1.71}, "over_the_lowest_form_eV": {"r²SCAN": 0.0}}, {"form": "B", "O": {"height_A": -0.32, "neighbours_A": {"Si": [1.65, 1.66], "Ti": [2.11]}, "next_atom_beyond_those_A": 2.72, "Voronoi_volume_A3": 11.6, "Bader_charge_e": -1.72}, "over_the_lowest_form_eV": {"r²SCAN": 0.11}}, {"form": "C", "O": {"height_A": -0.34, "neighbours_A": {"Si": [1.66, 1.72]}, "next_atom_beyond_those_A": 2.19, "Voronoi_volume_A3": 11.6, "Bader_charge_e": -1.7}, "over_the_lowest_form_eV": {"r²SCAN": 0.35}}, {"form": "D", "O": {"height_A": -0.27, "neighbours_A": {"Si": [1.66, 1.79], "Ti": [2.1, 2.19]}, "next_atom_beyond_those_A": 2.65, "Voronoi_volume_A3": 11.0, "Bader_charge_e": -1.7}, "over_the_lowest_form_eV": {"r²SCAN": 0.51}}, {"form": "E", "O": {"height_A": -1.54, "neighbours_A": {"Si": [1.73, 1.9], "Ti": [2.01, 2.12]}, "next_atom_beyond_those_A": 2.76, "Voronoi_volume_A3": 10.3, "Bader_charge_e": -1.65}, "over_the_lowest_form_eV": {"r²SCAN": 1.2}}, {"form": "F", "O": {"height_A": -0.59, "neighbours_A": {"Si": [1.7], "Ti": [1.96, 2.0]}, "next_atom_beyond_those_A": 2.48, "Voronoi_volume_A3": 10.5, "Bader_charge_e": -1.52}, "atoms_between_sites": ["O", "Si"], "host_atoms_well_off_their_sites": 1, "over_the_lowest_form_eV": {"r²SCAN": 1.41}}], "main_hops": [{"hop": 1, "between_forms": ["B", "C"], "atoms_that_move_A": [["O", 3.3]], "O_at_the_top": {"height_A": -0.1, "neighbours_A": {"Si": [1.69, 1.77]}, "next_atom_beyond_those_A": 2.15, "Voronoi_volume_A3": 10.3, "Bader_charge_e": -1.72}, "top_over_its_two_ends_eV": {"r²SCAN": [1.61, 1.37]}, "top_over_the_lowest_form_eV": {"r²SCAN": 1.72}}, {"hop": 2, "between_forms": ["E", "B"], "atoms_that_move_A": [["O", 1.94]], "O_at_the_top": {"height_A": -0.55, "neighbours_A": {"Si": [1.76, 2.01, 2.05], "Ti": [2.09]}, "next_atom_beyond_those_A": 2.76, "Voronoi_volume_A3": 10.2, "Bader_charge_e": -1.66}, "top_over_its_two_ends_eV": {"r²SCAN": [0.57, 1.65]}, "top_over_the_lowest_form_eV": {"r²SCAN": 1.76}}, {"hop": 3, "between_forms": ["F", "C"], "atoms_that_move_A": [["O", 1.55], ["Si", 1.06]], "O_at_the_top": {"height_A": -0.33, "neighbours_A": {"Si": [1.74, 1.92], "Ti": [2.08, 2.13]}, "next_atom_beyond_those_A": 2.64, "Voronoi_volume_A3": 10.3, "Bader_charge_e": -1.68}, "top_over_its_two_ends_eV": {"r²SCAN": [0.4, 1.47]}, "top_over_the_lowest_form_eV": {"r²SCAN": 1.81}}, {"hop": 4, "between_forms": ["E", "D"], "atoms_that_move_A": [["O", 1.93]], "O_at_the_top": {"height_A": -0.48, "neighbours_A": {"Si": [1.68]}, "next_atom_beyond_those_A": 2.07, "Voronoi_volume_A3": 10.1, "Bader_charge_e": -1.59}, "top_over_its_two_ends_eV": {"r²SCAN": [0.62, 1.31]}, "top_over_the_lowest_form_eV": {"r²SCAN": 1.81}}], "lowest_route_along_[110]": {"hops_in_a_repeat": 5, "repeat_A": {"[110]": 7.12, "the normal to [110]": 4.13}, "highest_hop": 4, "migration_barrier_eV": {"r²SCAN": 1.81, "PBEsol": 1.61, "RPBE": 1.6}}, "lowest_route_along_the_normal_to_[110]": {"hops_in_a_repeat": 5, "repeat_A": {"[110]": 7.12, "the normal to [110]": 4.13}, "highest_hop": 4, "migration_barrier_eV": {"r²SCAN": 1.81, "PBEsol": 1.61, "RPBE": 1.6}}}], "result": {"in the perfect crystal": {"migration_barrier_eV": {"r²SCAN": 0.46, "PBEsol": 0.36, "RPBE": 0.35}}, "along [110]": {"migration_barrier_eV": {"r²SCAN": 1.81, "PBEsol": 1.61, "RPBE": 1.6}}, "along the normal to [110]": {"migration_barrier_eV": {"r²SCAN": 1.81, "PBEsol": 1.61, "RPBE": 1.6}}, "segregation_energy_eV_negative_if_bound": {"r²SCAN": -2.46, "PBEsol": -2.21, "RPBE": -2.28}, "easiest_top_over_the_lowest_state_in_the_perfect_crystal_eV": {"r²SCAN": -0.64, "PBEsol": -0.6, "RPBE": -0.67}, "easiest_direction_less_the_perfect_crystal_eV": {"r²SCAN": 1.35, "PBEsol": 1.25, "RPBE": 1.25}, "agreement": "The methods agree on the sign. In r²SCAN, PBEsol and RPBE the migration barrier is higher along the interface. They span 0.10 eV, or 7% of the largest.", "with_the_segregation_energy_counted": {"about": "That difference plus the segregation energy is the change in the activation energy of the flux that this defect carries, while it's dilute and in equilibrium with the perfect crystal. A strongly bound one soon fills its sites, and then gains less. Another defect may carry more.", "easiest_direction_less_the_perfect_crystal_eV": {"r²SCAN": -1.11, "PBEsol": -0.95, "RPBE": -1.02}, "agreement": "The methods agree on the sign. In r²SCAN, PBEsol and RPBE that flux has a lower activation energy along the interface. They span 0.16 eV, or 14% of the largest."}, "log10_rates": {"about": "The common logarithm of (kT/h) exp(−E/kT), per second, with that migration barrier as E. The prefactor is assumed, and entropies and correlation are left out, so it may be off by a few powers of ten. It's for a defect that is already there.", "at_100_C": {"easiest direction": {"r²SCAN": -11.6, "PBEsol": -8.9, "RPBE": -8.7, "spread": 2.9}, "perfect crystal": {"r²SCAN": 6.7, "PBEsol": 8.0, "RPBE": 8.2, "spread": 1.5}}, "at_400_C": {"easiest direction": {"r²SCAN": -0.4, "PBEsol": 1.1, "RPBE": 1.2, "spread": 1.6}, "perfect crystal": {"r²SCAN": 9.7, "PBEsol": 10.5, "RPBE": 10.5, "spread": 0.8}}}}, "structures": {"of": "O as an interstitial, at the interface, relaxed in r²SCAN", "cell_A": [[7.1153, 4.1324, 0.0], [-7.1577, 4.1324, 0.0], [-0.29, -1.2874, 25.1803]], "interface_at_z_A": 12.59, "symbols": "Ti Si Si Ti Si Si Ti Si Si Si Si Si Si Si Si Si C C C C C C C Ti Si Si Ti Si Si Ti Si Si Ti Si Si Ti Si Si Ti Si Si Ti Si Si Ti Si Si Ti Si Si Ti Si Si Ti Si Si Ti Si Si Ti Si Si Ti Si Si Ti Si Si Si Si Ti Si Ti Si Si Si Si Si Si Si Si C C C C C C C Si Si Si Si Si Si Si C C C C C C C Si Si Si Si Si Si Si C C C C C C C Si Si Ti O", "lowest_form_A": [[0.91, 5.34, 23.76], [0.93, 2.02, 23.76], [2.78, 3.62, 23.83], [-1.34, 1.06, 23.67], [5.71, 2.69, 23.83], [1.05, -0.41, 23.82], [3.35, 1.14, 23.97], [-3.17, 2.8, 23.84], [-1.38, 4.42, 23.72], [-0.02, -0.04, 21.26], [-4.13, 3.52, 21.3], [2.01, 2.32, 21.26], [-1.06, 2.91, 21.24], [-2.12, 5.86, 21.26], [4.02, 4.67, 21.3], [0.96, 5.28, 21.22], [0.28, 1.77, 21.86], [3.36, 1.15, 21.79], [2.33, 4.12, 21.94], [-0.73, 4.65, 21.86], [5.43, 3.49, 21.93], [-2.76, 2.28, 21.94], [-5.85, 2.92, 21.94], [0.06, 4.5, 0.61], [2.39, 3.08, 0.88], [2.48, 5.97, 0.75], [4.74, 4.52, 0.72], [0.0, 7.24, 0.78], [0.12, 1.76, 0.76], [-4.61, 4.47, 0.73], [-2.33, 3.01, 0.73], [-2.28, 5.93, 0.88], [2.42, 4.53, 2.9], [2.46, 1.73, 2.9], [4.79, 3.14, 2.9], [0.08, 0.37, 2.89], [0.08, 5.88, 2.85], [-4.75, 3.12, 2.9], [-2.33, 4.47, 2.88], [-2.26, 1.74, 2.89], [0.01, 3.12, 2.84], [1.24, 2.44, 4.99], [-3.55, 5.18, 5.02], [3.63, 3.82, 5.01], [-1.15, 6.56, 4.99], [1.19, 5.19, 5.04], [-5.86, 3.81, 5.02], [-3.5, 2.46, 5.0], [-1.15, 1.04, 4.98], [-1.09, 3.86, 4.99], [3.62, 2.45, 7.15], [-3.51, 3.85, 7.15], [-1.22, 5.18, 7.14], [1.18, 6.58, 7.22], [1.24, 3.83, 7.13], [3.55, 5.2, 7.1], [-1.15, 2.45, 7.06], [6.03, 3.85, 7.08], [1.23, 1.03, 7.11], [-4.71, 4.49, 9.34], [-2.33, 3.05, 9.21], [-2.32, 5.97, 9.32], [0.04, 4.5, 9.26], [2.34, 3.09, 9.3], [2.49, 5.86, 9.3], [4.76, 4.49, 9.16], [-0.13, 7.35, 9.39], [0.07, 1.74, 9.11], [-4.45, 3.06, 11.5], [-2.62, 1.56, 11.26], [2.35, 4.39, 11.61], [3.08, 1.97, 11.36], [5.41, 3.25, 11.72], [0.23, 5.78, 11.49], [-4.12, 3.48, 13.79], [-1.02, 2.9, 13.95], [-2.09, 5.75, 13.73], [2.06, 2.28, 13.67], [0.93, 5.29, 13.78], [0.07, -0.05, 13.71], [4.09, 4.71, 13.69], [-3.79, 5.25, 14.42], [-0.71, 4.66, 14.46], [5.43, 3.46, 14.25], [2.36, 4.09, 14.27], [-5.81, 2.89, 14.43], [0.35, 1.72, 14.37], [-2.73, 2.31, 14.41], [-2.75, 2.3, 16.29], [0.34, 1.71, 16.27], [-0.72, 4.68, 16.31], [-3.78, 5.26, 16.28], [2.35, 4.08, 16.22], [-5.81, 2.9, 16.29], [5.41, 3.48, 16.2], [-2.43, 4.08, 16.9], [0.66, 3.49, 16.87], [-0.4, 6.45, 16.88], [3.71, 2.91, 16.84], [-4.45, 1.7, 16.88], [1.68, 0.54, 16.9], [-1.38, 1.12, 16.85], [-1.39, 1.12, 18.75], [1.68, 0.55, 18.78], [0.64, 3.49, 18.75], [-2.44, 4.08, 18.78], [3.7, 2.91, 18.75], [-4.44, 1.71, 18.77], [-0.41, 6.46, 18.76], [-1.07, 2.9, 19.35], [2.0, 2.33, 19.37], [0.96, 5.27, 19.36], [-2.09, 5.87, 19.37], [4.04, 4.67, 19.4], [-4.13, 3.47, 19.4], [-0.02, -0.04, 19.38], [0.3, 2.93, 11.2], [0.63, 0.43, 11.3], [-2.2, 4.42, 11.28], [-1.05, 3.0, 12.29]], "top_of_the_easiest_route_A": [[0.91, 5.34, 23.76], [0.93, 2.02, 23.76], [2.78, 3.62, 23.83], [-1.34, 1.06, 23.67], [5.71, 2.69, 23.83], [1.05, -0.41, 23.82], [3.35, 1.14, 23.97], [-3.17, 2.8, 23.84], [-1.38, 4.42, 23.72], [-0.02, -0.04, 21.26], [-4.13, 3.52, 21.3], [2.01, 2.32, 21.26], [-1.06, 2.91, 21.24], [-2.12, 5.86, 21.26], [4.02, 4.67, 21.3], [0.96, 5.28, 21.22], [0.28, 1.77, 21.86], [3.36, 1.15, 21.79], [2.33, 4.12, 21.94], [-0.73, 4.65, 21.86], [5.43, 3.49, 21.93], [-2.76, 2.28, 21.94], [-5.85, 2.92, 21.94], [0.05, 4.5, 0.62], [2.38, 3.08, 0.88], [2.47, 5.97, 0.75], [4.73, 4.52, 0.73], [-0.0, 7.24, 0.79], [0.11, 1.76, 0.77], [-4.62, 4.47, 0.74], [-2.33, 3.01, 0.73], [-2.28, 5.92, 0.89], [2.39, 4.53, 2.91], [2.44, 1.73, 2.91], [4.77, 3.14, 2.91], [0.05, 0.37, 2.91], [0.06, 5.88, 2.86], [-4.78, 3.12, 2.9], [-2.35, 4.47, 2.9], [-2.28, 1.74, 2.9], [-0.01, 3.12, 2.85], [1.21, 2.44, 5.01], [-3.58, 5.18, 5.04], [3.61, 3.83, 5.01], [-1.17, 6.56, 5.0], [1.16, 5.19, 5.05], [-5.88, 3.83, 5.04], [-3.53, 2.46, 5.01], [-1.18, 1.05, 5.0], [-1.12, 3.86, 5.02], [3.58, 2.46, 7.17], [-3.56, 3.85, 7.16], [-1.25, 5.19, 7.16], [1.13, 6.58, 7.23], [1.21, 3.83, 7.15], [3.51, 5.21, 7.08], [-1.18, 2.45, 7.1], [5.99, 3.84, 7.1], [1.17, 1.04, 7.17], [-4.76, 4.49, 9.37], [-2.37, 3.08, 9.2], [-2.4, 5.94, 9.34], [0.0, 4.5, 9.28], [2.29, 3.08, 9.32], [2.43, 5.86, 9.27], [4.67, 4.47, 9.12], [-0.18, 7.34, 9.41], [0.03, 1.77, 9.26], [-4.44, 3.02, 11.5], [-2.54, 1.66, 11.18], [2.39, 4.46, 11.56], [2.96, 1.98, 11.4], [5.34, 3.2, 11.67], [0.17, 5.73, 11.51], [-4.09, 3.48, 13.78], [-0.97, 2.93, 13.71], [-2.07, 5.75, 13.75], [2.08, 2.27, 13.7], [0.95, 5.3, 13.8], [0.1, -0.05, 13.73], [4.06, 4.68, 13.7], [-3.76, 5.24, 14.43], [-0.69, 4.66, 14.45], [5.45, 3.46, 14.26], [2.35, 4.08, 14.3], [-5.78, 2.89, 14.44], [0.37, 1.73, 14.36], [-2.69, 2.31, 14.34], [-2.72, 2.3, 16.24], [0.34, 1.72, 16.25], [-0.71, 4.66, 16.3], [-3.77, 5.25, 16.28], [2.35, 4.08, 16.23], [-5.8, 2.9, 16.29], [5.42, 3.48, 16.2], [-2.41, 4.07, 16.89], [0.66, 3.49, 16.88], [-0.39, 6.45, 16.88], [3.72, 2.91, 16.85], [-4.42, 1.71, 16.87], [1.69, 0.54, 16.9], [-1.36, 1.11, 16.84], [-1.38, 1.12, 18.74], [1.68, 0.55, 18.78], [0.64, 3.49, 18.75], [-2.43, 4.08, 18.77], [3.71, 2.91, 18.75], [-4.43, 1.72, 18.76], [-0.4, 6.46, 18.76], [-1.07, 2.89, 19.36], [2.0, 2.33, 19.37], [0.98, 5.27, 19.36], [-2.08, 5.86, 19.37], [4.04, 4.67, 19.4], [-4.12, 3.47, 19.4], [-0.02, -0.04, 19.38], [0.05, 3.18, 11.43], [0.74, 0.44, 11.4], [-2.26, 4.43, 11.35], [-1.28, 1.03, 12.11]]}, "run_times": ["search for forms and paths on the learned potential PET-MAD (120 atoms): 4,797 s on 16 vCPUs (AMD EPYC).", "r²SCAN relaxations of forms, paths and saddles in the DFT code, 36 runs (97 to 120 atoms): 82 to 2,011 s each on 8 vCPUs (AMD EPYC, Intel Xeon).", "search for forms and paths on the learned potential PET-MAD, 20 runs (97 to 120 atoms): 3 to 2,606 s each on 8 vCPUs (AMD EPYC, Intel Xeon).", "r²SCAN single point, with a search for lower electronic states, in the DFT code, 17 runs (96 to 120 atoms): 413 to 1,735 s each on 8 vCPUs (AMD EPYC, Intel Xeon).", "PBEsol stresses of the perfect crystal, for its lattice, in the DFT code (6 atoms): 76 s on 16 vCPUs (AMD EPYC).", "PBEsol single point, with a search for lower electronic states, in the DFT code, 8 runs (96 to 120 atoms): 175 to 594 s each on 8 vCPUs (AMD EPYC, Intel Xeon).", "RPBE stresses of the perfect crystal, for its lattice, in the DFT code (6 atoms): 59 s on 16 vCPUs (AMD EPYC).", "RPBE single point, with a search for lower electronic states, in the DFT code, 8 runs (96 to 120 atoms): 171 to 741 s each on 8 vCPUs (AMD EPYC, Intel Xeon)."]}